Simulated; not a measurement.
{"formula": "KRaVS4", "space_group": "P2_1/m", "property": "effective masses", "method": {"name": "r²SCAN+rVV10 without spin–orbit coupling or phonons, as the bare bands' conductivity masses, averaged over each edge's carriers at 300 K", "program": "The DFT code and BoltzTraP2 26.3.1", "known_error": "In our tests against HSE06 with spin–orbit coupling, r²SCAN's mean masses were 8% off for the electrons of 12 semiconductors and 13% off for the holes of nine, which were mostly too light."}, "notes": ["A carrier's mass is the harmonic mean over directions.", "The distance to the next band is the least at one k-point, among the states within 0.1 eV of the edge.", "Coordinates of k are in the reciprocal axes of the conventional cell.", "The remaining notes are on the crystal's structure and ground state.", "Nearly all the compounds of Ra from which the hull is built are copies of like elements' compounds, so a missing competing phase is likelier than usual.", "The gap in r²SCAN+rVV10 is typically 20 to 30% too narrow, by our tests."], "values": {"electron_mass_mₑ": 2.2, "electron_masses_by_direction_mₑ": {"along b": 1.2, "normal to the ab plane": 3.0, "along a": 4.5}, "electron_density_of_states_mass_mₑ": 2.7, "effective_density_of_conduction_states_at_300_K_per_cm3": 1.1e+20, "conduction_bottom_at": "Γ", "distance_to_the_next_conduction_band_eV": 0.14, "hole_mass_mₑ": 1.6, "hole_masses_by_direction_mₑ": {"along b": 0.71, "at 13° from a": 2.8, "at 13° from the normal to the ab plane": 14}, "hole_density_of_states_mass_mₑ": 3.4, "effective_density_of_valence_states_at_300_K_per_cm3": 1.6e+20, "valence_top_at": "near k = (0.39, 0, 0.15)", "distance_to_the_next_valence_band_eV": 0.03}, "structure": {"cell": {"a": 6.851, "b": 6.738, "c": 9.036, "beta": 107.92}, "sites": [["K", "2e", 0.1879, 0.25, 0.4202], ["Ra", "2e", 0.2791, 0.25, 0.9634], ["V", "2e", 0.6838, 0.25, 0.7756], ["S", "2e", 0.8339, 0.25, 0.0272], ["S", "2e", 0.8998, 0.25, 0.6482], ["S", "4f", 0.5121, 0.0023, 0.2801]], "relaxed_in": "r²SCAN+rVV10", "starting_structure": "a guess, made by putting other elements into another crystal's structure, with its cell estimated from like compounds, by learned potentials and a fit to DFT's volumes"}, "ground_state": {"method": "r²SCAN+rVV10", "program": "dft", "energy_above_hull_meV_per_atom": 2, "magnetic_order": "none"}, "run_times": {"this_property": ["r²SCAN+rVV10 single point with band energies, 5 runs (14 atoms, 24 k-points): from 17 s (bands at 254 k-points) to 55 s (bands at 320 k-points) on 16 vCPUs, summing to 3.1 min.", "r²SCAN+rVV10 single point with band energies (14 atoms, 24 k-points, bands at 1 k-point): 52 s on 4 vCPUs (Intel Xeon).", "BoltzTraP2, band interpolation and Boltzmann transport (14 atoms, 8 bands, 545 irreducible k-points): 5 s on 4 vCPUs (Intel Xeon).", "Together these used 54 vCPU-minutes."]}}